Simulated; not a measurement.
{"formula": "YSi3N5", "space_group": "P2_12_12_1", "property": "lattice thermal conductivity", "of": {"temperature_K": 300}, "method": {"name": "the phonons' Boltzmann equation with three-phonon, four-phonon and isotope scattering, and wave-like tunnelling between branches, on forces from r²SCAN", "program": "The DFT code, phono3py 4.13 and FourPhonon 1.3, with our own scripts for the force constants", "known_error": "In our test of r²SCAN near 300 K on 44 crystals that are bonded in three dimensions, it lay typically 13% above single crystals' measured values and 50% above polycrystals', and one in ten was off by a factor of 2."}, "notes": ["The crystal is taken as perfectly ordered, and any mixing of its elements on one kind of site, as in a solid solution, would usually lower the conductivity, and greatly if their masses differ widely.", "The conductivity is a mean over directions, for the perfect lattice as it is at 0 K, whether or not that survives to this temperature.", "The force constants were fitted to the forces in 70 randomly displaced supercells, with Born charges found by perturbation theory with r²SCAN.", "The strongest bonds set the cubic forces' share, which says little of a loosely held atom.", "The carriers' medians are weighted by the heat that each mode carries, and that of the free path needn't be the product of the other two. These medians follow whichever modes still carry the heat, so more scattering can raise them.", "Branches are counted from the lowest at each wavevector.", "The phonons' mesh has 135 wavevectors, and a listed mode's share of the heat is that of all its equivalent wavevectors together. The modes nearest Γ also stand for the longer waves that the mesh misses, so their shares, and those of the lowest frequencies, depend on the mesh.", "Tunnelling between branches is in the conductivity, and is left out of the shares of the heat and of the medians.", "An element's sites are numbered in the order in which the structure lists them.", "Wavevectors q are in the reciprocal axes of the conventional cell.", "The remaining notes are on the crystal's structure and ground state.", "The gap in r²SCAN is typically 20 to 30% too narrow, by our tests."], "caution": "Some of these results are doubtful; see the notes after them.", "values": {"conductivity_W_per_m_K": 4.5, "conductivity_by_axis_W_per_m_K": null, "isotopically_pure_conductivity_W_per_m_K": 4.5, "conductivity_in_100_nm_grains_W_per_m_K": 3.2, "frequency_below_which_heat_is_carried_in_100_nm_grains_cm-1": {"50%": 98, "90%": 444}, "percent_of_heat_by_the_lowest_three_branches_in_100_nm_grains": 49, "lattice_thermal_diffusivity_mm2_per_s": 2.0, "isochoric_heat_capacity_MJ_per_m3_K": 2.19, "heat_carriers": {"median_free_path_nm": 43, "median_speed_km_per_s": 3.9, "median_lifetime_ps": 11, "percent_of_heat_capacity_that_carries_half_the_heat": 0.43}, "frequency_below_which_heat_is_carried_cm-1": {"50%": 70, "90%": 390}, "percent_of_heat_by_frequency_cm-1": {"0 to 50": 12, "50 to 100": 54, "100 to 150": 5, "150 to 200": 7, "200 to 250": 3, "250 to 300": 3, "300 to 350": 3, "350 to 400": 3, "400 to 450": 3, "450 to 500": 2, "over 500": 4}, "percent_of_heat_by_branch": {"1": 22, "2": 25, "3": 19, "4": 2, "5": 1, "6": 1, "7 to 108": 32}, "modes_that_carry_the_most_heat": [{"branch": 3, "at": "q = (1/9, 0, 0)", "equivalent_wavevectors": 2, "frequency_cm-1": 69, "speed_km_per_s": 7.7, "lifetime_ps": 23, "percent_of_heat": 8.2}, {"branch": 3, "at": "q = (0, 1/5, 0)", "equivalent_wavevectors": 2, "frequency_cm-1": 76, "speed_km_per_s": 7.4, "lifetime_ps": 15, "percent_of_heat": 5.7}, {"branch": 2, "at": "q = (1/9, 1/5, 0)", "equivalent_wavevectors": 4, "frequency_cm-1": 59, "speed_km_per_s": 4.1, "lifetime_ps": 24, "percent_of_heat": 4.6}, {"branch": 2, "at": "q = (0, 0, 1/3)", "equivalent_wavevectors": 2, "frequency_cm-1": 50, "speed_km_per_s": 4.6, "lifetime_ps": 25, "percent_of_heat": 4.6}, {"branch": 1, "at": "q = (0, 1/5, 1/3)", "equivalent_wavevectors": 4, "frequency_cm-1": 60, "speed_km_per_s": 4.1, "lifetime_ps": 18, "percent_of_heat": 4.0}, {"branch": 1, "at": "q = (1/9, 0, 1/3)", "equivalent_wavevectors": 4, "frequency_cm-1": 59, "speed_km_per_s": 4.2, "lifetime_ps": 17, "percent_of_heat": 4.0}, {"branch": 2, "at": "q = (0, 1/5, 0)", "equivalent_wavevectors": 2, "frequency_cm-1": 46, "speed_km_per_s": 5.2, "lifetime_ps": 18, "percent_of_heat": 3.5}, {"branch": 1, "at": "q = (1/9, 1/5, 1/3)", "equivalent_wavevectors": 8, "frequency_cm-1": 68, "speed_km_per_s": 3.5, "lifetime_ps": 12, "percent_of_heat": 3.2}], "heat_capacity_weighted_anharmonic_linewidth_percent_of_frequency": 1.2, "cubic_forces_at_classical_thermal_displacements_percent_of_harmonic": 11, "four_phonon_percent_of_heat_carrying_phonons_scattering": 13, "tunnelling_percent_of_conductivity": 13}, "structure": {"cell": {"a": 4.715, "b": 7.74, "c": 11.158}, "sites": [["Y", "4a", 0.0034, 0.0536, 0.3201], ["Si", "4a", 0.0039, 0.7914, 0.5824], ["Si", "4a", 0.0318, 0.6626, 0.8354], ["Si", "4a", 0.0412, 0.9634, 0.0399], ["N", "4a", 0.0782, 0.8431, 0.9163], ["N", "4a", 0.1812, 0.8819, 0.1693], ["N", "4a", 0.183, 0.7045, 0.6994], ["N", "4a", 0.2048, 0.4782, 0.9002], ["N", "4a", 0.2275, 0.1452, 0.9839]], "relaxed_in": "r²SCAN", "starting_structure": "a guess, made by putting other elements into another crystal's structure, and relaxing or resizing it with learned potentials"}, "ground_state": {"method": "r²SCAN", "program": "dft", "energy_above_hull_meV_per_atom": 31, "magnetic_order": "none"}, "notes_on_the_results": {"notes": ["The values by direction aren't settled, since the mesh of phonons is too coarse for them.", "The conductivity would be 15% higher without four-phonon scattering, and unchanged in the relaxation-time approximation.", "Our own correction for the longest sound waves, which phono3py's mesh samples poorly, gives 18% of the conductivity.", "The grains' walls are taken to scatter every phonon. The conductivity in grains includes 0.60 W/(m K) of tunnelling, which was calculated again with the walls' scattering added to the modes' widths.", "Tunnelling isn't calculated again for the mean values without four-phonon scattering and with one isotope of each element, but is held at 0.60 W/(m K).", "By the fitted force constants, the lowest optical mode at Γ is 97 cm⁻¹, with 45% of its kinetic energy on N (24% on N1 and 13% on N4), 42% on Y and 13% on Si; and the lowest mode of the waves that double the cell, at q = (0, 0, 1/2), is 65 cm⁻¹, with 47% of its kinetic energy on Y, 28% on N (11% on N1) and 24% on Si. A mode can be low because its atoms are heavy, so these shares needn't show which atom is held most loosely.", "A separate calculation of its harmonic spectrum, by frozen waves, found no imaginary mode at its own wavevectors."]}, "run_times": {"this_property": ["Drawing of randomly displaced supercells: 5 s on 4 vCPUs (AMD EPYC).", "r²SCAN single point, 74 runs: from 8 s (108 atoms, 4 k-points) to 41 s (180 atoms, 6 k-points) on 16 vCPUs (AMD EPYC), summing to 22 min.", "r²SCAN DFPT permittivity and Born charges with their ground state (36 atoms, 30 k-points, further k-points of its own for the field's response): 28 s on 16 vCPUs (AMD EPYC).", "phono3py and FourPhonon, phonon Boltzmann transport with three-phonon scattering and randomly sampled four-phonon processes, after a fit of force constants to given forces (36 atoms, 135 three-phonon q-points): 11 min on 16 vCPUs (AMD EPYC).", "Together these used 9.0 vCPU-hours."]}}